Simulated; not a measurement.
{"formula": "Rb2ZnSi2O6", "space_group": "C222_1", "property": "band gap", "method": {"name": "HSE06, without phonons or spin–orbit coupling, but for the values that name the coupling", "program": "dft", "known_error": "In our tests on crystals other than halides to which it gave 4 to 6 eV, HSE06 missed 14 measured band gaps by 0.4 eV on average, nearly always too narrow, and 28 edges of absorption by as much, either way."}, "notes": ["Coordinates of k are in the reciprocal axes of the conventional cell."], "values": {"band_gap_eV": 5.89, "gap_type": "indirect", "valence_top_at": "zone-boundary point k = (0, 1, 0)", "conduction_bottom_at": "Γ", "least_direct_gap_eV": 5.93, "least_direct_gap_at": "Γ", "band_gap_with_spin_orbit_eV": 5.89}, "structure": {"cell": {"a": 6.571, "b": 9.616, "c": 10.51}, "sites": [["Rb", "8c", 0.1107, 0.172, 0.4211], ["Zn", "4b", 0, 0.8121, 0.25], ["Si", "8c", 0.1493, 0.4787, 0.6381], ["O", "4a", 0.4746, 0, 0], ["O", "4b", 0, 0.4574, 0.25], ["O", "8c", 0.1467, 0.0707, 0.8679], ["O", "8c", 0.1868, 0.3154, 0.6619]], "relaxed_in": "r²SCAN", "starting_structure": "a guess, made by putting other elements into another crystal's structure, and relaxing or resizing it with learned potentials"}, "ground_state": {"method": "r²SCAN", "program": "dft", "energy_above_hull_meV_per_atom": 0, "band_gap_eV": 4.69, "magnetic_order": "none"}, "notes_on_the_results": {"notes": ["Spin–orbit coupling doesn't change the gap in r²SCAN on this structure, and so is taken not to change HSE06's."]}, "run_times": {"this_property": ["HSE06 single point with band energies (22 atoms, 18 k-points, bands at 4 k-points): 16 s on 16 vCPUs (AMD EPYC).", "r²SCAN+SOC single point with band energies (22 atoms, 32 k-points, with a search for the band edges over many further k-points): 60 s on 16 vCPUs (AMD EPYC).", "Together these used 20 vCPU-minutes.", "Of these, the runs added for a study of the band edges with spin–orbit coupling (methods run: r²SCAN+SOC) used 16 vCPU-minutes.", "A calculation may also rest on runs that weren't added for it."]}}